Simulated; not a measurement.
{"formula": "Fr2SiS4", "space_group": "C2/m", "property": "Bader charges", "method": {"name": "r²SCAN+rVV10, with Bader's analysis of the density", "program": "our DFT code", "known_error": "In our tests on over 100 crystals, our DFT code's and VASP's mean charges of an element differed by 0.01 e in the median, and by about 0.3 e at most, in perchlorates, where our DFT code's match a calculation with all the electrons."}, "notes": ["Sites are numbered by element in the order of the structure's list, and are given only where an element's atoms differ by 0.05 e or more.", "A Bader charge is not an oxidation state: in a salt it's usually smaller, and in an alloy it also counts how the atoms share the space.", "Our own script averages the atoms' charges, and gives any maximum of the density on a bond between two like atoms of a non-metal or metalloid to those atoms.", "The values leave out spin–orbit coupling.", "The remaining notes are on the crystal's structure and ground state.", "Nearly all the compounds of Fr from which the hull is built are copies of like elements' compounds, so a missing competing phase is likelier than usual.", "The gap in r²SCAN+rVV10 is typically 20 to 30% too narrow, by our tests."], "structure": {"cell": {"a": 14.729, "b": 7.385, "c": 9.85, "beta": 122.51}, "sites": [["Fr", "4i", 0.0818, 0, 0.3485], ["Fr", "4i", 0.3363, 0, 0.2187], ["Si", "4i", 0.3472, 0, 0.8049], ["S", "4i", 0.1959, 0, 0.7716], ["S", "4i", 0.3741, 0, 0.6207], ["S", "8j", 0.0808, 0.2657, 0.0339]], "relaxed_in": "r²SCAN+rVV10", "starting_structure": "a guess, made by putting other elements into another crystal's structure, with its cell estimated from like compounds, by learned potentials and a fit to DFT's volumes"}, "values": {"mean_charges_e": {"Fr": 0.84, "Si": 2.68, "S": -1.09}, "charges_of_unlike_sites_e": {"S1": -1.4, "S2": -1.43, "S3": -0.76}, "mean_basin_volumes_Å3": {"Fr": 42.7, "Si": 5.9, "S": 33.1}}, "ground_state": {"method": "r²SCAN+rVV10", "program": "our DFT code", "energy_above_hull_meV_per_atom": 0, "magnetic_order": "none"}, "run_times": {"this_property": ["Our DFT code, r²SCAN+rVV10 single point with Bader charges (14 atoms, 96 k-points): 28 s on 16 vCPUs (Intel Xeon)."]}}